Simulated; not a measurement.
{"property": "migration barrier, by several methods", "host": "InP", "host_structure": "zinc-blende", "defect": "interstitial Al", "charge": 3, "unpaired_electrons": 0, "definition": "The highest point of the lowest path that was found on which the guest can travel without end in at least one direction, counted from the defect's lowest form (a form is a relaxed local minimum), at a fixed charge and spin. As for diffusion in equilibrium, the path needn't pass through that form, though a guest that starts there has to get out of it first. The guest may take a host atom's site while that atom stays beside it (within 3.3 Å for the lowest form, unless the path has a lower one, and about 4.7 Å on the way, or 0.3 Å more in the larger cell). It leaves out the energy to form the defect, and any trapping at others. That path is r²SCAN's, for travel in all three dimensions. A rough first look in r²SCAN tried the charges +3 and +1. This one was taken as the lowest of those over part of the gap. It needn't be the stable one at a given Fermi level.", "in_every_method": "The structures are r²SCAN's, in fixed supercells on the host's r²SCAN lattice, and the other methods' values are at those. A method shares the doubts of those that it builds on. There is no zero-point, thermal or spin–orbit term, and the two functionals have no added dispersion term. The values are for supercells with no spin polarisation, and a state with opposite moments on two parts of the defect can be lower. A charged cell has a uniform background, and no correction, which would nearly cancel in a barrier.", "check_against_measurements": "The measured barriers were of guests and vacancies, mostly in silicon, all under 2.1 eV, and none of a halogen. RPA+ and CCSD(T) came no nearer than r²SCAN. The search can miss a lower form or path, which no later method would mend, and a measured barrier can include trapping or be along a harder direction.", "methods": [{"method": "r²SCAN", "program": "dft", "how": "Plane-wave PAW DFT, on the host's r²SCAN lattice, with the supercell fixed and all atoms free. Forms were relaxed from many starts and joined by climbing-image elastic bands, in r²SCAN at 420 eV, in 64 sites with 2×2×2 k-points. The search then went on from its low forms and hops in 216 sites with one mean-value k-point. In all it took 57 relaxations and 33 bands in r²SCAN. r²SCAN's barrier is from single points on the deciding structures, at 520 eV with 2×2×2 k-points. Those runs were made earlier, and aren't among the times below.", "known_error": "It missed 20 measured barriers in covalent semiconductors by 0.11 eV on average (at worst 0.75 too low).", "barrier_eV": 1.63}, {"method": "HSE06", "program": "dft", "how": "r²SCAN's value, plus the change from r²SCAN to HSE06 in self-consistent single points, in 64 sites at 520 eV with 2×2×2 k-points.", "known_error": "It missed 20 measured barriers in covalent semiconductors by 0.14 eV on average (at worst 0.76 too low).", "barrier_eV": 1.69}, {"method": "RPA+ on r²SCAN's orbitals", "program": "dft", "how": "r²SCAN's value, plus the change from r²SCAN to exact exchange with random-phase correlation and a local short-range correction, evaluated once on r²SCAN's orbitals. That is for the whole cell of 64 sites at 500 eV, without the cores' correlation, at the one k-point (½, ½, 0).", "known_error": "It missed 19 measured barriers in covalent semiconductors by 0.11 eV on average (at worst 0.78 too low). Another k-point moved its change by up to 0.24 eV in a test with a small gap, and by 0.03 or less in four others.", "barrier_eV": 1.59, "each_run_with_its_scf": ["18.4 minutes on 32 vCPUs, with 20 GiB", "17.6 minutes on 32 vCPUs, with 20 GiB"]}, {"method": "RPA+ on HSE06's orbitals", "program": "dft", "how": "HSE06's value, plus the change from HSE06 to exact exchange with random-phase correlation and a local short-range correction, evaluated once on HSE06's orbitals. That is for the whole cell of 64 sites at 500 eV, without the cores' correlation, at the one k-point (½, ½, 0).", "known_error": "It missed 20 measured barriers in covalent semiconductors by 0.11 eV on average (at worst 0.77 too low). Other k-points moved its change by up to 0.05 eV in five hops in Si and Ge.", "barrier_eV": 1.59, "each_run_with_its_scf": ["20.4 minutes on 32 vCPUs, with 27 GiB", "26.4 minutes on 32 vCPUs, with 27 GiB"]}, {"method": "CCSD(T) embedded in RPA+", "program": "dft", "how": "The value in RPA+ on HSE06's orbitals, plus the change when coupled cluster with singles, doubles and perturbative triples replaces it for 50 electrons on and around 1 Al, 5 P and 1 In, in the same cell and at the same k-point. It keeps about 8 to 11 virtual natural orbitals for each occupied one, with an MP2 correction for more. The rest of the crystal stays in RPA+.", "known_error": "It missed 20 measured barriers in covalent semiconductors by 0.11 eV on average (at worst 0.73 too low). A larger region or more virtual orbitals moved it by up to 0.03 eV in five simple closed-shell hops.", "barrier_eV": 1.57, "each_run_with_its_scf_and_rpa": ["53.5 minutes on 32 vCPUs, with 41 GiB", "55.2 minutes on 32 vCPUs, with 41 GiB"]}], "warnings_in_those_runs": {"correlation_precision": "With these settings, the correlated method runs partly below double precision."}, "structures": {"about": "r²SCAN's places in the smaller cell, in Å, of the atoms near the change, at the minimum and then at the saddle, where like atoms are paired by nearness. The saddle needn't lie beside the minimum, so the arrows needn't show a single hop, and an atom's periodic image may be nearer to the guest than the place that is shown. A star marks CCSD(T)'s region.", "unit_cell_ang": [[5.907, 0.0, 0.0], [0.0, 5.907, 0.0], [0.0, 0.0, 5.907]], "supercell_ang": [[0.0, 0.0, 11.814], [11.814, 0.0, 0.0], [0.0, 11.814, 0.0]], "atoms": ["Al* 0.00 0.00 0.00 → -1.08 -1.60 -1.08", "P* -1.41 1.40 -1.40 → -1.47 1.33 -1.47", "P* 1.41 -1.40 -1.40 → 1.35 -1.53 -1.41", "P* 1.40 1.41 1.40 → 1.48 1.52 1.48", "P* -1.40 -1.41 1.41 → -1.40 -1.53 1.35", "P* -1.50 -4.46 -1.51 → -1.40 -4.20 -1.40", "In* 0.01 -3.14 0.00 → 0.36 -3.34 0.36", "In -3.14 -0.01 0.01 → -3.18 0.10 0.05", "In 0.00 0.00 -3.14 → 0.05 0.10 -3.18", "In -2.96 -2.96 -2.96 → -3.06 -2.89 -3.06", "In 3.14 0.01 0.00 → 2.92 0.04 0.02", "In 0.01 0.00 3.14 → 0.02 0.04 2.92", "In 0.00 3.14 0.00 → -0.01 2.93 -0.01"]}, "run_times": ["r²SCAN single point, in the DFT code, 2 runs (65 atoms): 22 to 23 s each on 16 vCPUs (AMD EPYC).", "HSE06 single point, in the DFT code, 2 runs (65 atoms): 122 to 150 s each on 16 vCPUs (AMD EPYC).", "RPA+ single point on r²SCAN's orbitals, in the DFT code, 2 runs (65 atoms): 1,057 to 1,104 s each on 32 vCPUs (AMD EPYC).", "RPA+ single point on HSE06's orbitals, in the DFT code, 2 runs (65 atoms): 1,227 to 1,587 s each on 32 vCPUs (AMD EPYC).", "CCSD(T) within RPA+ single point on HSE06's orbitals, in the DFT code, 2 runs (65 atoms): 3,210 to 3,311 s each on 32 vCPUs (AMD EPYC)."]}